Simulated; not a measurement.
{"material": "Fd-3m LaNi₂(100) on C2/c SrSiO₃(11-1)", "family": "metals on semiconductors and insulators", "design": {"substrate": "SrSiO3", "film": "LaNi2", "fit": 1}, "method": "One abrupt interface between two stoichiometric slabs in vacuum, at 0 K, with the film strained to the substrate. Indices are on the axes of each space group's standard setting. Each crystal was relaxed beforehand in r²SCAN+rVV10 in VASP. The learned potential PET-MAD ranked its faces and endings, and with D3 chose the arrangement, and but for magnetic metals and some other magnets set the film's thinning and inner displacements and each slab's far face, which DFT holds as they are. r²SCAN+rVV10 in our DFT code (PAW, 480 eV, dipole correction) relaxed up to 6 Å on each side of the interface, and the same atoms of each slab alone, for up to three pairs of endings. The values are those of the pair with the highest work of separation less the cost of its two cuts, which is the potential's less what the bare slabs gain in DFT. Band edges are those of the unstrained bulk crystals in HSE06, plus any spin–orbit shift from r²SCAN in VASP, lined up by the atoms' potentials in each slab's middle, and followed to the interface along any field there.", "check_against_measurements": {"summary": "The barriers were compared with published measurements on 249 pairs, whatever face was measured and with a pair's two barriers related by its measured gap, and were 0.45 eV off for electrons and 0.53 for holes (root mean square), with the largest misses on wide gaps. Their differences between two substrates under one metal beat predicting none, though for electrons only narrowly without the gaps of over 5 eV, but those between two metals on one substrate didn't: they were 0.44 eV off against 0.38, though 70% of those measured at 0.2 eV or more had the right sign. The works were compared with those of 62 pairs, mostly from liquid drops on ceramics or glass and then raised by 28% (the median by which the solid metals' calculated surface energies exceed their liquids' measured surface tensions), and were 0.76 J/m² too high on average, most of all on nitrides, SiC and diamond, and their differences were worse than predicting none (1.04 against 0.54 J/m²). The dipole is unchecked. Where two metals' barriers were calculated to differ by 0.65 eV or more, the measured difference was typically a third of that, so a ranking of metals is the calculation's, and may not hold in real contacts. The 25 electron barriers that were calculated at 0.6 eV or less, with 1.5 eV or more for holes, were 0.5 eV too low on average. About a fifth of the library was added after this comparison: most of its magnets, ordered alloys and semimetals, every crystal of over 24 atoms, and those with Pr, Nd or a noble gas. Eleven electron barriers with those metals, seven of them Cr's, were then 0.77 eV off, or 0.43 without Cr on BN, which was 2.2 eV too low. Three more were stopped unfinished.", "properties": {"electron barrier": {"bar": "missed, with an error in a change of substrate of 0.63 eV, against a bar of 0.40 and 1.31 for predicting no change", "least_change_taken_as_resolved": "0.65 eV"}, "hole barrier": {"bar": "missed, with an error in a change of substrate of 0.80 eV, against a bar of 0.40 and 1.71 for predicting no change", "least_change_taken_as_resolved": "0.8 eV"}}, "failed": {"a barrier's change between two metals on one substrate": "an error of 0.44 eV, against a bar of 0.40 and 0.38 for predicting no change", "work of separation": "an error in a change of 1.04 J/m², against a bar of 0.45 and 0.54 for predicting no change"}}, "known_limit": "Against measurements of liquid metals on crystals with a gap, this method's works of separation did worse than predicting no change. They are those of ideal, clean faces, and can be many times the measured ones, above all on diamond, SiC and nitrides.", "warnings": ["Only those faces of SrSiO₃ that have small cells were tried, so it may have one of lower energy.", "Nothing tests how far the two crystals would react in time, or whether this interface could be grown. Other faces, endings or oxygen contents can give very different values."], "caution": "Some of these results are doubtful; see the notes after them.", "substrate": {"formula": "SrSiO3", "space_group": "C2/c", "lattice_lengths_A": [12.29, 7.119, 10.878], "face": "(11-1)", "cells_in_the_ending": 1, "outer_planes_before_relaxing": "O, SiO₂ at 1.2 Å, Sr₂ at 1.6 Å, O₂ at 2.0 Å (the cut goes through a plane of SrSiO₃, and leaves it partly filled, with SrSiO₂)", "on_the_relaxed_bare_face": "each element's outermost atom lies at a depth of 0.0 Å for O, 0.9 Å for Si and 1.5 Å for Sr", "hse06_gap_eV": 6.46, "r2scan_rvv10_gap_without_spin_orbit_coupling_eV": 5.24, "spin_orbit_coupling_included": true, "bare_ionisation_energy_eV": 8.0, "bare_electron_affinity_eV": 1.54}, "film": {"formula": "LaNi2", "space_group": "Fd-3m", "lattice_lengths_A": [7.277, 7.277, 7.277], "face": "(100)", "cells_in_the_ending": 1, "outer_planes_before_relaxing": "La, Ni₂ at 0.9 Å, La at 1.8 Å, Ni₂ at 2.7 Å", "on_the_relaxed_bare_face": "each element's outermost atom lies at a depth of 0.0 Å for La and 2.2 Å for Ni", "note": "The lattice lengths are the unstrained crystal's, and the bare levels the strained film's.", "bare_work_function_eV": 2.57}, "fit": "6 cells of LaNi₂(100) on 2 of SrSiO₃(11-1), with [001] along [1-10], in 155.4 Å² and 366 atoms; the film is strained by +0.3% and −2.5% in the plane and +1.7% along its normal", "values": {"electron_barrier_eV": 1.04, "hole_barrier_eV": 5.41, "work_of_separation_J_per_m2": 0.89, "shortest_distance_across_A": 2.3, "interface_dipole_eV": -0.02}, "standard_errors": {"work_of_separation_J_per_m2": 0.05, "electron_barrier_eV": 0.02, "hole_barrier_eV": 0.02, "interface_dipole_eV": 0.41, "shortest_distance_across_A": 0.2}, "definitions": {"electron_barrier_eV": "The substrate's conduction edge less the Fermi level.", "hole_barrier_eV": "The Fermi level less the substrate's valence edge.", "work_of_separation_J_per_m2": "The energy to part the interface into two relaxed slabs, with the film still strained.", "shortest_distance_across_A": "The shortest distance between an atom of the substrate and one of the film.", "interface_dipole_eV": "How far joining raises the film's levels against the substrate's, from where a common vacuum level puts them.", "standard_errors": "Rough allowances for tied endings, a field in a slab, charge in r²SCAN's bands or a semimetal's gap on the k-mesh. They aren't statistical, and leave out the method's own error."}, "search": ["the learned potential PET-MAD, with D3's dispersion, relaxed 32 placings of 3 pairs of endings, and has a work of separation of 0.99 J/m² for this one", "SrSiO₃ ends, before relaxing and in one cell of its face, in O, SiO₂ at 1.2 Å, Sr₂ at 1.6 Å, O₂ at 2.0 Å (the cut goes through a plane of SrSiO₃, and leaves it partly filled, with SrSiO₂)", "LaNi₂ ends, before relaxing and in one cell of its face, in La, Ni₂ at 0.9 Å, La at 1.8 Å, Ni₂ at 2.7 Å"], "other_endings": ["in the same DFT with LaNi₂ ending in La, Ni at 0.9 Å, Ni₂ at 2.7 Å (the cut goes through a plane of Ni₂, and leaves it partly filled, with Ni), which ranks 0.04 J/m² behind: electron barrier 1.04 eV, hole barrier 5.42 eV, dipole +0.43 eV and work of separation 1.00 J/m², with a bare work function of 3.01 eV for LaNi₂ and Ni–O nearest across (its joined cell's furthest atom, of La, moved 2.94 Å; less sure, for a rearranged joined cell, a rearranged bare slab and a slab that may have changed form)", "in the same DFT with LaNi₂ ending in Ni₂, La at 0.9 Å, Ni₂ at 1.8 Å, La at 2.7 Å, which ranks 0.07 J/m² behind: electron barrier 1.08 eV, hole barrier 5.38 eV, dipole +0.81 eV and work of separation 0.94 J/m², with a bare work function of 3.43 eV for LaNi₂ and Ni–O nearest across (its joined cell's furthest atom, of La, moved 1.93 Å; less sure, for a rearranged joined cell)", "another pair of endings ties with the first, in this ranking or in the potential's alone, so its values could have come first"], "bonding": "shortest distance across 2.30 Å (La–O, the film's atom first); contacts within 1.17 times their covalent radii and 0.7 Å of both atoms' shortest: La–O 7.7 per nm² at 2.30–2.74 Å, Ni–Si 0.6 per nm² at 2.41 Å, La–Si 1.3 per nm² at 3.23–3.27 Å, Ni–Sr 1.9 per nm² at 3.61–3.72 Å, La–Sr 3.2 per nm² at 3.79–4.24 Å", "structure": {"cell_A": [[7.102, 0.0, 0.0], [-0.164, 21.884, 0.0], [0.0, 0.0, 50.4]], "symbols": "O O Si O Sr Sr O O O Si O Si O O Sr Sr O O Si O Si O O O Sr Sr O O Si O O Si O O Sr Sr O O O Si O Si O O Sr Sr O O Si O Si O O O Sr Sr O O Si O O Si O O Sr Sr O O O Si O Si O O Sr Sr O O Si O Si O O O Sr Sr O O Si O O Si O O Sr Sr O O O Si O Si O O Sr Sr O O Si O Si O O O Sr Sr O Si O O O O Si O Sr Sr O O O Si O Si O O Sr Sr O O Si O Si O O O Sr Sr O O Si O O Si O O Sr Sr O O O Si O Si O O Sr Sr O O Si O Si O O O Sr Sr O O Si O O Si O O Sr Sr O O O Si O Si O O Sr Sr O O Si O Si O O O Sr Sr O O Si O O Si O O Sr Sr O O O Si O Si O O Sr Sr O O Si O Si O O O Sr Sr O Si O O Ni Ni La Ni Ni La Ni Ni La Ni Ni La Ni Ni La Ni Ni La Ni Ni La Ni Ni La Ni Ni La Ni Ni La Ni Ni La Ni Ni La Ni Ni La Ni Ni La Ni Ni La Ni Ni La Ni Ni La Ni Ni La Ni Ni La Ni Ni La Ni Ni La Ni Ni La Ni Ni La Ni Ni La Ni Ni La Ni Ni La Ni Ni La Ni Ni La Ni Ni La Ni Ni La Ni Ni La Ni Ni La Ni Ni La Ni Ni La Ni Ni La Ni Ni La Ni Ni La Ni Ni La Ni Ni La Ni Ni La Ni Ni La Ni Ni La", "substrate_atoms": 240, "positions_from_the_learned_potential_A": [[2.87, 5.19, 7.01], [3.14, 7.92, 7.91], [3.39, 6.34, 7.94], [5.06, 6.26, 8.18], [5.39, 8.81, 8.54], [1.75, 3.68, 8.49], [0.52, 9.97, 8.78], [6.81, 4.49, 9.15], [2.73, 5.9, 9.46], [6.01, 5.82, 9.45], [0.78, 1.71, 9.68], [0.36, 0.18, 9.83], [6.7, 7.19, 9.95], [5.79, 0.22, 10.07], [1.84, 8.24, 10.13], [5.51, 2.8, 10.46], [5.0, 5.37, 10.7], [4.09, 9.21, 10.72], [3.35, 5.26, 10.85], [3.05, 3.68, 10.78], [4.75, 10.55, 11.3], [0.93, 10.63, 11.29], [4.06, 0.87, 11.86], [2.96, 6.24, 12.03], [1.94, 1.97, 12.21], [5.39, 7.4, 12.34], [5.78, 10.07, 12.52], [6.55, 2.96, 12.57], [0.34, 10.01, 12.73], [0.72, 8.47, 12.8], [6.49, 5.61, 13.59], [6.87, 4.06, 13.66], [0.76, 0.15, 13.87], [1.43, 4.02, 13.88], [1.82, 6.66, 14.09], [5.35, 1.15, 14.19], [4.26, 7.72, 14.48], [3.2, 2.25, 14.6], [6.24, 3.5, 15.1], [2.45, 3.55, 15.12], [4.22, 10.34, 15.53], [3.87, 8.79, 15.59], [3.14, 4.88, 15.67], [2.21, 8.69, 15.78], [5.37, 5.86, 16.06], [1.86, 0.39, 16.06], [1.43, 3.02, 16.34], [0.5, 6.83, 16.46], [6.87, 2.93, 16.53], [6.52, 1.38, 16.59], [1.19, 8.16, 17.0], [4.51, 8.21, 17.02], [0.44, 9.46, 17.52], [6.48, 4.0, 17.64], [5.39, 10.57, 17.93], [1.82, 5.06, 18.03], [2.21, 7.7, 18.24], [2.97, 0.62, 18.25], [3.87, 7.65, 18.46], [4.25, 6.1, 18.53], [2.92, 3.27, 19.29], [3.31, 1.72, 19.36], [4.21, 8.75, 19.57], [4.96, 1.67, 19.58], [5.35, 4.31, 19.79], [1.7, 9.75, 19.89], [0.69, 5.37, 20.18], [6.65, 10.85, 20.3], [2.67, 1.16, 20.8], [5.98, 1.21, 20.82], [0.65, 8.0, 21.23], [0.3, 6.44, 21.29], [6.67, 2.54, 21.36], [5.75, 6.35, 21.48], [1.8, 3.51, 21.76], [5.31, 8.99, 21.76], [4.96, 0.68, 22.04], [4.03, 4.49, 22.15], [3.3, 0.58, 22.23], [2.87, 9.97, 22.29], [4.73, 5.82, 22.7], [0.94, 5.87, 22.72], [3.97, 7.12, 23.22], [2.92, 1.66, 23.34], [1.82, 8.22, 23.63], [5.35, 2.71, 23.73], [5.74, 5.35, 23.94], [6.42, 9.22, 23.95], [0.3, 5.31, 24.16], [0.68, 3.76, 24.23], [6.49, 0.93, 24.97], [6.73, 10.25, 25.14], [0.61, 6.37, 25.32], [1.28, 10.22, 25.37], [1.8, 1.98, 25.4], [5.16, 7.36, 25.52], [4.24, 3.1, 25.84], [3.03, 8.45, 26.15], [6.11, 9.57, 26.57], [2.29, 9.78, 26.61], [4.18, 5.67, 27.09], [3.87, 4.12, 26.99], [3.11, 0.21, 27.01], [2.2, 4.01, 27.16], [5.37, 1.15, 27.26], [1.7, 6.6, 27.48], [1.29, 9.3, 27.89], [0.48, 2.1, 27.75], [6.73, 9.16, 28.07], [6.49, 7.62, 28.42], [1.21, 3.38, 28.32], [4.56, 3.44, 28.36], [0.5, 4.61, 29.05], [6.32, 10.3, 29.14], [5.43, 5.67, 29.66], [1.8, 0.27, 29.47], [2.27, 2.77, 29.47], [3.93, 2.69, 29.68], [4.32, 1.16, 29.64], [4.25, 3.67, 30.89], [2.78, 16.13, 7.01], [3.06, 18.86, 7.91], [3.31, 17.28, 7.94], [4.98, 17.2, 8.18], [5.31, 19.75, 8.54], [1.67, 14.62, 8.49], [0.43, 20.91, 8.78], [6.73, 15.43, 9.15], [2.64, 16.84, 9.46], [5.93, 16.77, 9.45], [0.7, 12.65, 9.68], [0.28, 11.12, 9.83], [6.62, 18.13, 9.95], [5.7, 11.16, 10.07], [1.76, 19.19, 10.13], [5.43, 13.74, 10.46], [4.92, 16.31, 10.7], [4.01, 20.16, 10.72], [3.27, 16.2, 10.85], [2.97, 14.62, 10.78], [4.67, 21.49, 11.3], [0.85, 21.57, 11.29], [3.98, 11.82, 11.86], [2.88, 17.18, 12.03], [1.86, 12.92, 12.21], [5.31, 18.34, 12.34], [5.7, 21.01, 12.52], [6.47, 13.9, 12.57], [0.26, 20.95, 12.73], [0.64, 19.41, 12.8], [6.41, 16.55, 13.59], [6.79, 15.01, 13.66], [0.67, 11.09, 13.87], [1.35, 14.96, 13.88], [1.74, 17.6, 14.09], [5.27, 12.09, 14.19], [4.17, 18.66, 14.48], [3.12, 13.19, 14.6], [6.15, 14.44, 15.1], [2.36, 14.49, 15.12], [4.13, 21.28, 15.53], [3.79, 19.73, 15.59], [3.06, 15.82, 15.67], [2.13, 19.63, 15.78], [5.29, 16.8, 16.06], [1.78, 11.33, 16.06], [1.34, 13.97, 16.34], [0.42, 17.78, 16.46], [6.79, 13.87, 16.53], [6.44, 12.32, 16.59], [1.11, 19.11, 17.0], [4.42, 19.16, 17.02], [0.35, 20.41, 17.52], [6.4, 14.94, 17.64], [5.31, 21.51, 17.93], [1.74, 16.0, 18.03], [2.13, 18.64, 18.24], [2.88, 11.57, 18.25], [3.79, 18.59, 18.46], [4.17, 17.05, 18.53], [2.84, 14.21, 19.29], [3.22, 12.66, 19.36], [4.12, 19.69, 19.57], [4.88, 12.62, 19.58], [5.27, 15.26, 19.79], [1.62, 20.69, 19.89], [0.61, 16.31, 20.18], [6.57, 21.79, 20.3], [2.58, 12.1, 20.8], [5.9, 12.15, 20.82], [0.57, 18.94, 21.23], [0.22, 17.39, 21.29], [6.59, 13.48, 21.36], [5.67, 17.29, 21.48], [1.72, 14.46, 21.76], [5.23, 19.93, 21.76], [4.88, 11.62, 22.04], [3.95, 15.43, 22.15], [3.22, 11.53, 22.23], [2.79, 20.92, 22.29], [4.65, 16.76, 22.7], [0.86, 16.81, 22.72], [3.89, 18.06, 23.22], [2.83, 12.6, 23.34], [1.74, 19.17, 23.63], [5.27, 13.66, 23.73], [5.66, 16.3, 23.94], [6.34, 20.16, 23.95], [0.22, 16.25, 24.16], [0.6, 14.7, 24.23], [6.33, 11.8, 25.15], [6.71, 21.27, 25.01], [0.54, 17.33, 25.29], [1.25, 21.21, 25.24], [1.73, 12.93, 25.47], [5.13, 18.34, 25.5], [4.13, 14.05, 26.04], [3.02, 19.45, 25.98], [6.06, 20.71, 26.46], [2.28, 20.76, 26.46], [4.02, 16.68, 27.03], [3.72, 15.11, 27.16], [3.0, 11.12, 27.11], [2.05, 15.02, 27.28], [5.22, 12.23, 27.45], [1.63, 17.59, 27.37], [1.29, 20.22, 27.7], [0.42, 13.13, 28.04], [6.74, 20.14, 27.84], [6.39, 18.59, 27.93], [1.11, 14.5, 28.53], [4.27, 14.68, 28.64], [0.22, 15.73, 29.04], [6.4, 21.21, 28.97], [5.24, 17.01, 29.31], [1.61, 11.46, 29.44], [2.06, 14.11, 29.87], [3.77, 14.0, 30.22], [4.01, 12.44, 29.65], [4.83, 15.15, 30.96], [2.19, 19.7, 43.39], [0.41, 21.55, 43.39], [3.23, 0.56, 43.37], [2.27, 3.25, 41.82], [0.61, 1.52, 41.82], [1.3, 20.62, 41.02], [2.36, 1.45, 40.07], [3.93, 21.55, 40.07], [6.78, 0.56, 39.17], [2.18, 21.53, 38.24], [4.11, 1.47, 38.23], [1.44, 2.39, 37.31], [2.11, 19.73, 36.38], [0.36, 21.52, 36.4], [3.23, 0.58, 35.42], [2.4, 3.36, 34.59], [0.44, 1.52, 34.69], [0.77, 21.11, 33.41], [2.29, 1.55, 32.94], [3.66, 21.44, 32.9], [5.05, 21.11, 30.94], [2.3, 5.11, 43.39], [0.52, 6.96, 43.39], [3.17, 7.85, 43.37], [2.21, 10.55, 41.82], [0.56, 8.81, 41.82], [1.41, 6.03, 41.02], [2.3, 8.75, 40.07], [4.04, 6.96, 40.07], [6.73, 7.86, 39.17], [2.29, 6.94, 38.24], [4.05, 8.77, 38.23], [1.38, 9.68, 37.31], [2.32, 5.12, 36.43], [0.56, 6.94, 36.45], [3.26, 7.92, 35.57], [2.44, 10.53, 34.6], [0.66, 8.74, 34.59], [1.53, 6.1, 33.85], [2.62, 8.97, 32.71], [4.2, 6.94, 32.83], [0.64, 8.23, 31.39], [5.88, 1.46, 43.39], [4.1, 3.31, 43.39], [6.75, 4.21, 43.37], [5.79, 6.9, 41.82], [4.13, 5.17, 41.82], [4.99, 2.38, 41.02], [5.88, 5.1, 40.07], [0.52, 3.32, 40.07], [3.2, 4.21, 39.17], [5.87, 3.3, 38.24], [0.53, 5.12, 38.23], [4.96, 6.03, 37.31], [5.82, 1.48, 36.41], [4.1, 3.29, 36.38], [6.64, 4.16, 35.49], [5.93, 6.97, 34.66], [4.17, 5.11, 34.53], [4.91, 2.62, 33.02], [6.22, 5.5, 32.8], [0.51, 3.28, 33.04], [1.82, 4.41, 31.33], [2.24, 12.4, 43.39], [0.47, 14.25, 43.39], [3.12, 15.15, 43.37], [2.16, 17.84, 41.82], [0.5, 16.11, 41.82], [1.36, 13.32, 41.02], [2.25, 16.04, 40.07], [3.99, 14.26, 40.07], [6.67, 15.15, 39.17], [2.24, 14.24, 38.24], [4.0, 16.06, 38.23], [1.33, 16.97, 37.31], [2.32, 12.4, 36.38], [0.47, 14.24, 36.39], [3.05, 15.02, 35.43], [2.09, 17.9, 34.59], [0.34, 15.99, 34.6], [1.99, 12.76, 33.24], [2.07, 15.99, 32.98], [4.26, 13.9, 32.54], [0.1, 14.94, 31.55], [5.82, 8.75, 43.39], [4.04, 10.61, 43.39], [6.69, 11.5, 43.37], [5.74, 14.19, 41.82], [4.08, 12.46, 41.82], [4.93, 9.68, 41.02], [5.82, 12.4, 40.07], [0.46, 10.61, 40.07], [3.15, 11.5, 39.17], [5.82, 10.59, 38.24], [0.48, 12.42, 38.23], [4.91, 13.33, 37.31], [5.91, 8.79, 36.46], [4.16, 10.6, 36.4], [6.86, 11.63, 35.43], [5.87, 14.23, 34.5], [4.25, 12.28, 34.5], [5.25, 9.39, 33.73], [6.2, 12.43, 32.82], [0.68, 10.43, 32.69], [4.93, 11.01, 31.17], [5.77, 16.05, 43.39], [3.99, 17.9, 43.39], [6.64, 18.79, 43.37], [5.68, 21.49, 41.82], [4.02, 19.76, 41.82], [4.88, 16.97, 41.02], [5.77, 19.69, 40.07], [0.41, 17.91, 40.07], [3.09, 18.8, 39.17], [5.76, 17.89, 38.24], [0.42, 19.71, 38.23], [4.85, 20.62, 37.31], [5.7, 16.05, 36.37], [3.93, 17.84, 36.35], [6.54, 18.75, 35.42], [5.56, 21.6, 34.55], [3.75, 19.62, 34.56], [4.74, 16.7, 33.32], [5.45, 19.48, 32.85], [0.17, 17.73, 32.82], [2.36, 18.66, 31.93]], "relaxed_positions_A": [[2.87, 5.19, 7.01], [3.14, 7.92, 7.91], [3.39, 6.34, 7.94], [5.06, 6.26, 8.18], [5.39, 8.81, 8.54], [1.75, 3.68, 8.49], [0.52, 9.97, 8.78], [6.81, 4.49, 9.15], [2.73, 5.9, 9.46], [6.01, 5.82, 9.45], [0.78, 1.71, 9.68], [0.36, 0.18, 9.83], [6.7, 7.19, 9.95], [5.79, 0.22, 10.07], [1.84, 8.24, 10.13], [5.51, 2.8, 10.46], [5.0, 5.37, 10.7], [4.09, 9.21, 10.72], [3.35, 5.26, 10.85], [3.05, 3.68, 10.78], [4.75, 10.55, 11.3], [0.93, 10.63, 11.29], [4.06, 0.87, 11.86], [2.96, 6.24, 12.03], [1.94, 1.97, 12.21], [5.39, 7.4, 12.34], [5.78, 10.07, 12.52], [6.55, 2.96, 12.57], [0.34, 10.01, 12.73], [0.72, 8.47, 12.8], [6.49, 5.61, 13.59], [6.87, 4.06, 13.66], [0.76, 0.15, 13.87], [1.43, 4.02, 13.88], [1.82, 6.66, 14.09], [5.35, 1.15, 14.19], [4.26, 7.72, 14.48], [3.2, 2.25, 14.6], [6.24, 3.5, 15.1], [2.45, 3.55, 15.12], [4.22, 10.34, 15.53], [3.87, 8.79, 15.59], [3.14, 4.88, 15.67], [2.21, 8.69, 15.78], [5.37, 5.86, 16.06], [1.86, 0.39, 16.06], [1.43, 3.02, 16.34], [0.5, 6.83, 16.46], [6.87, 2.93, 16.53], [6.52, 1.38, 16.59], [1.19, 8.16, 17.0], [4.51, 8.21, 17.02], [0.44, 9.46, 17.52], [6.48, 4.0, 17.64], [5.39, 10.57, 17.93], [1.82, 5.06, 18.03], [2.21, 7.7, 18.24], [2.97, 0.62, 18.25], [3.87, 7.65, 18.46], [4.25, 6.1, 18.53], [2.92, 3.27, 19.29], [3.31, 1.72, 19.36], [4.21, 8.75, 19.57], [4.96, 1.67, 19.58], [5.35, 4.31, 19.79], [1.7, 9.75, 19.89], [0.69, 5.37, 20.18], [6.65, 10.85, 20.3], [2.67, 1.16, 20.8], [5.98, 1.21, 20.82], [0.65, 8.0, 21.23], [0.3, 6.44, 21.29], [6.67, 2.54, 21.36], [5.75, 6.35, 21.48], [1.8, 3.51, 21.76], [5.31, 8.99, 21.76], [4.96, 0.68, 22.04], [4.03, 4.49, 22.15], [3.3, 0.58, 22.23], [2.87, 9.97, 22.29], [4.73, 5.82, 22.7], [0.94, 5.87, 22.72], [3.97, 7.12, 23.22], [2.92, 1.66, 23.34], [1.82, 8.22, 23.63], [5.35, 2.71, 23.73], [5.74, 5.35, 23.94], [6.42, 9.22, 23.95], [0.3, 5.31, 24.16], [0.68, 3.76, 24.23], [6.47, 0.93, 24.92], [6.74, 10.3, 25.1], [0.63, 6.4, 25.27], [1.29, 10.24, 25.33], [1.79, 1.97, 25.45], [5.21, 7.4, 25.64], [4.22, 3.07, 25.82], [3.03, 8.47, 26.09], [6.11, 9.7, 26.54], [2.3, 9.79, 26.59], [4.16, 5.66, 26.97], [3.85, 4.1, 26.96], [3.12, 0.22, 26.96], [2.18, 4.0, 27.14], [5.36, 1.14, 27.28], [1.72, 6.6, 27.41], [1.29, 9.31, 27.85], [0.46, 2.09, 27.71], [6.71, 9.19, 28.02], [6.42, 7.62, 28.11], [1.18, 3.37, 28.31], [4.53, 3.45, 28.34], [0.45, 4.6, 29.01], [6.32, 10.32, 29.09], [5.42, 5.73, 29.62], [1.77, 0.26, 29.46], [2.25, 2.76, 29.44], [3.9, 2.68, 29.67], [4.29, 1.14, 29.62], [4.22, 3.6, 30.92], [2.78, 16.13, 7.01], [3.06, 18.86, 7.91], [3.31, 17.28, 7.94], [4.98, 17.2, 8.18], [5.31, 19.75, 8.54], [1.67, 14.62, 8.49], [0.43, 20.91, 8.78], [6.73, 15.43, 9.15], [2.64, 16.84, 9.46], [5.93, 16.77, 9.45], [0.7, 12.65, 9.68], [0.28, 11.12, 9.83], [6.62, 18.13, 9.95], [5.7, 11.16, 10.07], [1.76, 19.19, 10.13], [5.43, 13.74, 10.46], [4.92, 16.31, 10.7], [4.01, 20.16, 10.72], [3.27, 16.2, 10.85], [2.97, 14.62, 10.78], [4.67, 21.49, 11.3], [0.85, 21.57, 11.29], [3.98, 11.82, 11.86], [2.88, 17.18, 12.03], [1.86, 12.92, 12.21], [5.31, 18.34, 12.34], [5.7, 21.01, 12.52], [6.47, 13.9, 12.57], [0.26, 20.95, 12.73], [0.64, 19.41, 12.8], [6.41, 16.55, 13.59], [6.79, 15.01, 13.66], [0.67, 11.09, 13.87], [1.35, 14.96, 13.88], [1.74, 17.6, 14.09], [5.27, 12.09, 14.19], [4.17, 18.66, 14.48], [3.12, 13.19, 14.6], [6.15, 14.44, 15.1], [2.36, 14.49, 15.12], [4.13, 21.28, 15.53], [3.79, 19.73, 15.59], [3.06, 15.82, 15.67], [2.13, 19.63, 15.78], [5.29, 16.8, 16.06], [1.78, 11.33, 16.06], [1.34, 13.97, 16.34], [0.42, 17.78, 16.46], [6.79, 13.87, 16.53], [6.44, 12.32, 16.59], [1.11, 19.11, 17.0], [4.42, 19.16, 17.02], [0.35, 20.41, 17.52], [6.4, 14.94, 17.64], [5.31, 21.51, 17.93], [1.74, 16.0, 18.03], [2.13, 18.64, 18.24], [2.88, 11.57, 18.25], [3.79, 18.59, 18.46], [4.17, 17.05, 18.53], [2.84, 14.21, 19.29], [3.22, 12.66, 19.36], [4.12, 19.69, 19.57], [4.88, 12.62, 19.58], [5.27, 15.26, 19.79], [1.62, 20.69, 19.89], [0.61, 16.31, 20.18], [6.57, 21.79, 20.3], [2.58, 12.1, 20.8], [5.9, 12.15, 20.82], [0.57, 18.94, 21.23], [0.22, 17.39, 21.29], [6.59, 13.48, 21.36], [5.67, 17.29, 21.48], [1.72, 14.46, 21.76], [5.23, 19.93, 21.76], [4.88, 11.62, 22.04], [3.95, 15.43, 22.15], [3.22, 11.53, 22.23], [2.79, 20.92, 22.29], [4.65, 16.76, 22.7], [0.86, 16.81, 22.72], [3.89, 18.06, 23.22], [2.83, 12.6, 23.34], [1.74, 19.17, 23.63], [5.27, 13.66, 23.73], [5.66, 16.3, 23.94], [6.34, 20.16, 23.95], [0.22, 16.25, 24.16], [0.6, 14.7, 24.23], [6.37, 11.84, 25.02], [6.7, 21.28, 25.01], [0.57, 17.35, 25.26], [1.25, 21.23, 25.21], [1.72, 12.94, 25.52], [5.15, 18.34, 25.56], [4.2, 14.04, 25.99], [3.02, 19.46, 25.91], [6.06, 20.73, 26.45], [2.28, 20.77, 26.44], [4.07, 16.68, 26.98], [3.78, 15.1, 27.13], [3.0, 11.14, 27.09], [2.1, 15.01, 27.17], [5.23, 12.21, 27.5], [1.66, 17.6, 27.44], [1.28, 20.24, 27.66], [0.44, 13.15, 27.91], [6.73, 20.13, 27.84], [6.4, 18.58, 27.88], [1.16, 14.5, 28.43], [4.29, 14.66, 28.61], [0.31, 15.77, 28.91], [6.38, 21.2, 28.97], [5.28, 16.95, 29.27], [1.62, 11.52, 29.39], [2.09, 14.07, 29.74], [3.87, 13.99, 30.3], [4.11, 12.43, 29.71], [5.11, 15.06, 30.87], [2.24, 19.44, 43.53], [0.46, 21.29, 43.53], [3.28, 0.3, 43.52], [2.32, 2.99, 41.97], [0.66, 1.26, 41.97], [1.35, 20.36, 41.17], [2.41, 1.2, 40.22], [3.99, 21.3, 40.22], [6.83, 0.3, 39.32], [2.24, 21.28, 38.38], [4.16, 1.22, 38.38], [1.49, 2.13, 37.46], [2.17, 19.46, 36.54], [0.41, 21.24, 36.54], [3.21, 0.29, 35.5], [2.42, 3.05, 34.76], [0.44, 1.3, 34.8], [0.59, 21.08, 33.32], [2.35, 1.29, 32.98], [3.81, 21.25, 33.05], [4.95, 21.02, 30.89], [2.35, 4.85, 43.53], [0.57, 6.7, 43.53], [3.22, 7.6, 43.52], [2.27, 10.29, 41.97], [0.61, 8.56, 41.97], [1.46, 5.77, 41.17], [2.35, 8.49, 40.22], [4.1, 6.71, 40.22], [6.78, 7.6, 39.32], [2.35, 6.69, 38.38], [4.11, 8.51, 38.38], [1.44, 9.42, 37.46], [2.39, 4.88, 36.61], [0.66, 6.7, 36.64], [3.56, 7.94, 35.55], [2.45, 10.43, 34.78], [0.68, 8.53, 34.8], [1.54, 5.91, 34.07], [2.75, 8.77, 33.13], [4.01, 6.44, 32.98], [2.08, 8.14, 31.05], [5.93, 1.2, 43.53], [4.15, 3.05, 43.53], [6.8, 3.95, 43.52], [5.84, 6.64, 41.97], [4.19, 4.91, 41.97], [5.04, 2.13, 41.17], [5.93, 4.85, 40.22], [0.57, 3.06, 40.22], [3.25, 3.95, 39.32], [5.92, 3.04, 38.38], [0.58, 4.86, 38.38], [5.01, 5.78, 37.46], [5.86, 1.2, 36.59], [4.12, 2.99, 36.58], [6.7, 3.81, 35.58], [5.96, 6.69, 34.94], [4.15, 4.81, 34.8], [4.83, 2.51, 33.02], [6.1, 5.07, 33.1], [0.62, 3.02, 33.05], [1.75, 4.41, 31.35], [2.3, 12.15, 43.53], [0.52, 14.0, 43.53], [3.17, 14.89, 43.52], [2.21, 17.58, 41.97], [0.55, 15.85, 41.97], [1.41, 13.07, 41.17], [2.3, 15.79, 40.22], [4.04, 14.0, 40.22], [6.72, 14.89, 39.32], [2.29, 13.98, 38.38], [4.05, 15.81, 38.38], [1.38, 16.72, 37.46], [2.26, 12.15, 36.56], [0.5, 13.92, 36.49], [3.11, 14.81, 35.56], [2.2, 17.62, 34.76], [0.43, 15.72, 34.71], [1.81, 12.64, 33.47], [2.21, 15.79, 33.05], [4.09, 13.73, 32.68], [0.33, 14.92, 31.43], [5.87, 8.5, 43.53], [4.1, 10.35, 43.53], [6.75, 11.24, 43.52], [5.79, 13.94, 41.97], [4.13, 12.2, 41.97], [4.99, 9.42, 41.17], [5.88, 12.14, 40.22], [0.52, 10.36, 40.22], [3.2, 11.25, 39.32], [5.87, 10.34, 38.38], [0.53, 12.16, 38.38], [4.96, 13.07, 37.46], [5.98, 8.55, 36.63], [4.13, 10.44, 36.63], [6.61, 11.1, 35.35], [5.89, 13.99, 34.62], [4.2, 12.12, 34.67], [5.95, 8.14, 32.76], [6.18, 12.32, 32.85], [0.76, 10.17, 32.83], [4.92, 10.95, 31.28], [5.82, 15.79, 43.53], [4.04, 17.64, 43.53], [6.69, 18.54, 43.52], [5.74, 21.23, 41.97], [4.08, 19.5, 41.97], [4.93, 16.72, 41.17], [5.82, 19.44, 40.22], [0.46, 17.65, 40.22], [3.15, 18.54, 39.32], [5.81, 17.63, 38.38], [0.47, 19.45, 38.38], [4.91, 20.37, 37.46], [5.78, 15.77, 36.51], [4.01, 17.58, 36.52], [6.6, 18.48, 35.52], [5.59, 21.37, 34.74], [3.88, 19.36, 34.74], [4.93, 16.35, 33.28], [5.54, 19.24, 32.97], [0.3, 17.53, 32.95], [2.54, 18.63, 32.24]], "largest_force_eV_per_A": 0.09}, "notes_on_the_results": {"warnings": ["SrSiO₃'s bare levels, and so the dipole, are those of its partly filled plane, and may be far from a real surface's. So may the line-up, where the crystals hardly bond.", "The joined cell has rearranged, moving an atom of La in LaNi₂ by 2.6 Å, and another search could end elsewhere.", "Alone, the slab of LaNi₂ has rearranged, moving an atom of La by 3.4 Å. Its bare levels are that slab's, and the work is measured against it."]}, "run_times": ["structure search with the learned potential PET-MAD and D3 (366 atoms): 1,647 s on 16 vCPUs (AMD EPYC).", "r²SCAN+rVV10 potentials and edges of a bulk crystal in our DFT code (30 atoms): 16 s on 16 vCPUs (AMD EPYC).", "HSE06 band edges of a bulk crystal in our DFT code (30 atoms): 9 s on 60 vCPUs (AMD EPYC).", "r²SCAN+rVV10 relaxation of a slab in our DFT code, 4 runs (366 atoms): 2,304 to 3,923 s each on 60 vCPUs (Intel Xeon).", "r²SCAN+rVV10 single point of a slab in our DFT code, 3 runs (366 atoms): 745 to 824 s each on 60 vCPUs (Intel Xeon).", "r²SCAN+rVV10 relaxation of a slab in our DFT code, 4 runs (126 to 240 atoms): 320 to 1,500 s each on 16 vCPUs (AMD EPYC, Intel Xeon).", "r²SCAN+rVV10 single point of a slab in our DFT code, 4 runs (126 to 240 atoms): 262 to 437 s each on 16 vCPUs (AMD EPYC)."]}